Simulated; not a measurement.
{"material": "I4₁/amd YSi₂(001) on P-4m2 InGaSb₂(001) [zincblende (100)]", "family": "metals on semiconductors and insulators", "design": {"substrate": "InGaSb2", "film": "YSi2", "fit": 1}, "method": "One abrupt interface between two stoichiometric slabs in vacuum, at 0 K, with the film strained to the substrate. Indices are on the axes of each space group's standard setting. Each crystal was relaxed beforehand in r²SCAN+rVV10 in VASP. The learned potential PET-MAD ranked its faces and endings, and with D3 chose the arrangement, and but for magnetic metals and some other magnets set the film's thinning and inner displacements and each slab's far face, which DFT holds as they are. r²SCAN+rVV10 in our DFT code (PAW, 480 eV, dipole correction) relaxed up to 6 Å on each side of the interface, and the same atoms of each slab alone, for up to three pairs of endings. The values are those of the pair with the highest work of separation less the cost of its two cuts, which is the potential's less what the bare slabs gain in DFT. Band edges are those of the unstrained bulk crystals in HSE06, plus any spin–orbit shift from r²SCAN in VASP, lined up by the atoms' potentials in each slab's middle, and followed to the interface along any field there.", "check_against_measurements": {"summary": "The barriers were compared with published measurements on 249 pairs, whatever face was measured and with a pair's two barriers related by its measured gap, and were 0.45 eV off for electrons and 0.53 for holes (root mean square), with the largest misses on wide gaps. Their differences between two substrates under one metal beat predicting none, though for electrons only narrowly without the gaps of over 5 eV, but those between two metals on one substrate didn't: they were 0.44 eV off against 0.38, though 70% of those measured at 0.2 eV or more had the right sign. The works were compared with those of 62 pairs, mostly from liquid drops on ceramics or glass and then raised by 28% (the median by which the solid metals' calculated surface energies exceed their liquids' measured surface tensions), and were 0.76 J/m² too high on average, most of all on nitrides, SiC and diamond, and their differences were worse than predicting none (1.04 against 0.54 J/m²). The dipole is unchecked. Where two metals' barriers were calculated to differ by 0.65 eV or more, the measured difference was typically a third of that, so a ranking of metals is the calculation's, and may not hold in real contacts. The 25 electron barriers that were calculated at 0.6 eV or less, with 1.5 eV or more for holes, were 0.5 eV too low on average. About a fifth of the library was added after this comparison: most of its magnets, ordered alloys and semimetals, every crystal of over 24 atoms, and those with Pr, Nd or a noble gas. Eleven electron barriers with those metals, seven of them Cr's, were then 0.77 eV off, or 0.43 without Cr on BN, which was 2.2 eV too low. Three more were stopped unfinished.", "properties": {"electron barrier": {"bar": "missed, with an error in a change of substrate of 0.63 eV, against a bar of 0.40 and 1.31 for predicting no change", "least_change_taken_as_resolved": "0.65 eV"}, "hole barrier": {"bar": "missed, with an error in a change of substrate of 0.80 eV, against a bar of 0.40 and 1.71 for predicting no change", "least_change_taken_as_resolved": "0.8 eV"}}, "failed": {"a barrier's change between two metals on one substrate": "an error of 0.44 eV, against a bar of 0.40 and 0.38 for predicting no change", "work of separation": "an error in a change of 1.04 J/m², against a bar of 0.45 and 0.54 for predicting no change"}}, "warnings": ["Under this face, InGaSb₂'s ordered cell has planes with unlike shares of In and Ga, where a random alloy's are alike. So its bare levels and the values belong to this ordering and ending, and needn't be the alloy's.", "InGaSb₂ is a small ordered cell, which stands for a crystal whose mixed atoms are usually disordered. Its gap and band edges may differ from a random one's by a few tenths of an eV.", "Nothing tests how far the two crystals would react in time, or whether this interface could be grown. Other faces, endings or oxygen contents can give very different values."], "caution": "Some of these results are doubtful; see the notes after them.", "substrate": {"formula": "InGaSb2", "space_group": "P-4m2", "lattice_lengths_A": [4.445, 4.445, 6.388], "face": "(001)", "cells_in_the_ending": 2, "outer_planes_before_relaxing": "Ga, Sb₂ at 1.5 Å", "on_the_relaxed_bare_face": "each element's outermost atom lies at a depth of 0.0 Å for Sb, 0.0 Å for Ga and 1.8 Å for In", "hse06_gap_eV": 0.11, "r2scan_rvv10_gap_without_spin_orbit_coupling_eV": 0.06, "spin_orbit_coupling_included": true, "bare_ionisation_energy_eV": 4.36, "bare_electron_affinity_eV": 4.25}, "film": {"formula": "YSi2", "space_group": "I4_1/amd", "lattice_lengths_A": [3.953, 3.953, 14.593], "face": "(001)", "cells_in_the_ending": 1, "outer_planes_before_relaxing": "Si, Y at 1.2 Å, Si at 2.4 Å", "on_the_relaxed_bare_face": "each element's outermost atom lies at a depth of 0.0 Å for Si and 1.1 Å for Y", "note": "The lattice lengths are the unstrained crystal's, and the bare levels the strained film's.", "bare_work_function_eV": 4.54}, "fit": "5 cells of YSi₂(001) on 4 of InGaSb₂(001), with [120] along [010], in 79.0 Å² and 124 atoms; the film is strained by +0.6% and +0.6% in the plane and −0.7% along its normal", "values": {"electron_barrier_eV": 0.07, "hole_barrier_eV": 0.05, "work_of_separation_J_per_m2": 0.83, "shortest_distance_across_A": 2.45, "interface_dipole_eV": 0.22}, "standard_errors": {"electron_barrier_eV": 0.2, "hole_barrier_eV": 0.2, "interface_dipole_eV": 0.2}, "definitions": {"electron_barrier_eV": "The substrate's conduction edge less the Fermi level.", "hole_barrier_eV": "The Fermi level less the substrate's valence edge.", "work_of_separation_J_per_m2": "The energy to part the interface into two relaxed slabs, with the film still strained.", "shortest_distance_across_A": "The shortest distance between an atom of the substrate and one of the film.", "interface_dipole_eV": "How far joining raises the film's levels against the substrate's, from where a common vacuum level puts them.", "standard_errors": "Rough allowances for tied endings, a field in a slab, charge in r²SCAN's bands or a semimetal's gap on the k-mesh. They aren't statistical, and leave out the method's own error."}, "search": ["the learned potential PET-MAD, with D3's dispersion, relaxed 32 placings of 2 pairs of endings, and has a work of separation of 0.86 J/m² for this one", "InGaSb₂(001) is made neutral by a partly filled outer plane, and ends, before relaxing and in 2 cells of its face, in Ga, Sb₂ at 1.5 Å", "YSi₂ ends, before relaxing and in one cell of its face, in Si, Y at 1.2 Å, Si at 2.4 Å", "InGaSb₂'s indices are on its ordered cell's axes, and its (001) is the (100) face of its parent zincblende"], "other_endings": ["in the same DFT with InGaSb₂ ending in In, Sb₂ at 1.7 Å, which ranks 0.08 J/m² behind: electron barrier 0.14 eV, hole barrier −0.03 eV, dipole +0.34 eV and work of separation 0.79 J/m², with a bare ionisation energy of 4.17 eV for InGaSb₂ and Si–In nearest across (its joined cell's furthest atom, of In, moved 0.77 Å; less sure, for charge in r²SCAN's own bands, a negative barrier and a rearranged bare slab)"], "bonding": "shortest distance across 2.45 Å (Si–Ga, the film's atom first); contacts within 1.17 times their covalent radii and 0.7 Å of both atoms' shortest: Si–Ga 5.1 per nm² at 2.45–2.48 Å, Si–Sb 2.5 per nm² at 2.79 Å, Y–Ga 2.5 per nm² at 3.11 Å, Y–Sb 2.5 per nm² at 3.57 Å", "structure": {"cell_A": [[0.0, 8.889, 0.0], [-8.889, 0.0, 0.0], [0.0, 0.0, 51.2]], "symbols": "Ga Sb Sb In In Sb Sb Ga Ga Sb Sb In In Sb Sb Ga Ga Sb Sb In In Sb Sb Ga Ga Sb Sb In In Sb Sb Ga Ga Sb Sb In In Sb Sb Ga Ga Sb Sb In In Sb Sb Ga Ga Sb Sb In In Sb Sb Ga Ga Sb Sb In In Sb Sb Ga Si Y Si Si Y Si Si Y Si Si Y Si Si Y Si Si Y Si Si Y Si Si Y Si Si Y Si Si Y Si Si Y Si Si Y Si Si Y Si Si Y Si Si Y Si Si Y Si Si Y Si Si Y Si Si Y Si Si Y Si", "substrate_atoms": 64, "positions_from_the_learned_potential_A": [[-2.22, 6.67, 6.65], [-6.67, 4.73, 6.67], [-2.22, 4.17, 6.66], [-8.89, 0.0, 8.45], [-0.0, 4.45, 8.45], [-0.0, 6.67, 10.18], [-8.88, 2.23, 10.18], [-2.22, 6.67, 11.65], [-2.22, 2.22, 11.65], [-6.67, 4.44, 13.14], [-2.22, 4.44, 13.14], [0.0, 0.0, 14.85], [0.0, 4.44, 14.85], [0.0, 6.67, 16.55], [0.0, 2.22, 16.55], [-2.22, 6.67, 18.04], [-2.22, 2.22, 18.04], [-6.67, 4.44, 19.53], [-2.22, 4.44, 19.53], [0.0, 0.0, 21.23], [0.0, 4.44, 21.23], [0.0, 6.67, 22.94], [0.0, 2.22, 22.94], [-2.22, 6.67, 24.43], [-2.22, 2.22, 24.43], [-6.64, 4.46, 25.91], [-2.2, 4.43, 25.92], [-0.03, 8.52, 27.62], [-8.86, 4.13, 27.59], [-0.23, 6.28, 29.36], [-8.62, 1.87, 29.35], [-2.23, 2.21, 30.29], [-6.67, 2.22, 6.65], [-2.22, 0.28, 6.67], [-6.66, 8.61, 6.66], [-4.44, 4.45, 8.45], [-4.44, 0.0, 8.45], [-4.45, 2.23, 10.18], [-4.44, 6.67, 10.18], [-6.67, 2.22, 11.65], [-6.67, 6.67, 11.65], [-2.22, 0.0, 13.14], [-6.67, 0.0, 13.14], [-4.44, 4.44, 14.85], [-4.44, 0.0, 14.85], [-4.44, 2.22, 16.55], [-4.44, 6.67, 16.55], [-6.67, 2.22, 18.04], [-6.67, 6.67, 18.04], [-2.22, 0.0, 19.53], [-6.67, 0.0, 19.53], [-4.44, 4.44, 21.23], [-4.44, 0.0, 21.23], [-4.44, 2.22, 22.94], [-4.44, 6.67, 22.94], [-6.67, 2.22, 24.43], [-6.67, 6.67, 24.43], [-2.23, 0.01, 25.91], [-6.69, 8.88, 25.91], [-4.41, 4.8, 27.61], [-4.47, 0.29, 27.58], [-4.72, 2.54, 29.33], [-4.22, 7.04, 29.37], [-6.67, 6.67, 30.27], [-8.45, 1.34, 44.55], [-7.56, 4.01, 43.46], [-8.45, 1.35, 42.26], [-6.67, 2.23, 41.03], [-0.45, 3.12, 39.84], [-6.67, 2.23, 38.72], [-7.57, 4.0, 37.49], [-8.45, 1.33, 36.36], [-7.61, 3.96, 35.16], [-0.43, 3.04, 33.85], [-6.68, 2.22, 32.19], [-3.93, 1.01, 31.59], [-4.9, 3.11, 44.55], [-4.01, 5.78, 43.46], [-4.9, 3.12, 42.26], [-3.12, 4.01, 41.03], [-5.78, 4.9, 39.84], [-3.12, 4.01, 38.72], [-4.01, 5.78, 37.49], [-4.91, 3.12, 36.36], [-4.03, 5.79, 35.19], [-5.84, 4.88, 34.0], [-3.14, 4.06, 32.84], [-0.55, 3.48, 31.56], [-6.67, 6.67, 44.55], [-5.78, 0.45, 43.46], [-6.68, 6.68, 42.26], [-4.89, 7.56, 41.03], [-7.56, 8.45, 39.84], [-4.89, 7.57, 38.72], [-5.79, 0.45, 37.49], [-6.68, 6.67, 36.37], [-5.75, 0.49, 35.17], [-7.52, 8.48, 33.99], [-4.91, 7.5, 32.78], [-2.23, 6.66, 31.64], [-3.12, 8.45, 44.55], [-2.23, 2.23, 43.46], [-3.12, 8.46, 42.26], [-1.34, 0.45, 41.03], [-4.01, 1.34, 39.84], [-1.34, 0.45, 38.72], [-2.24, 2.23, 37.49], [-3.12, 8.45, 36.36], [-2.23, 2.23, 35.15], [-4.04, 1.42, 33.88], [-1.34, 0.38, 32.83], [-7.61, 8.49, 31.7], [-1.34, 4.89, 44.55], [-0.45, 7.56, 43.46], [-1.34, 4.9, 42.26], [-8.45, 5.79, 41.03], [-2.23, 6.68, 39.84], [-8.45, 5.79, 38.72], [-0.46, 7.56, 37.49], [-1.35, 4.89, 36.36], [-0.44, 7.55, 35.18], [-2.24, 6.67, 33.98], [-8.45, 5.85, 32.79], [-5.75, 4.84, 31.7]], "relaxed_positions_A": [[-2.22, 6.67, 6.65], [-6.67, 4.73, 6.67], [-2.22, 4.17, 6.66], [-8.89, 0.0, 8.45], [0.0, 4.45, 8.45], [-0.0, 6.67, 10.18], [-8.88, 2.23, 10.18], [-2.22, 6.67, 11.65], [-2.22, 2.22, 11.65], [-6.67, 4.44, 13.14], [-2.22, 4.44, 13.14], [0.0, 0.0, 14.85], [0.0, 4.44, 14.85], [0.0, 6.67, 16.55], [0.0, 2.22, 16.55], [-2.22, 6.67, 18.04], [-2.22, 2.22, 18.04], [-6.67, 4.44, 19.53], [-2.22, 4.44, 19.53], [0.0, 0.0, 21.23], [0.0, 4.44, 21.23], [0.0, 6.67, 22.94], [0.0, 2.22, 22.94], [-2.22, 6.67, 24.43], [-2.22, 2.22, 24.43], [-6.63, 4.46, 25.92], [-2.22, 4.43, 25.93], [-0.03, 8.56, 27.66], [-8.86, 4.12, 27.59], [-0.2, 6.3, 29.37], [-8.57, 1.94, 29.39], [-2.24, 2.23, 30.28], [-6.67, 2.22, 6.65], [-2.22, 0.28, 6.67], [-6.66, 8.61, 6.66], [-4.44, 4.45, 8.45], [-4.44, 0.0, 8.45], [-4.45, 2.23, 10.18], [-4.44, 6.67, 10.18], [-6.67, 2.22, 11.65], [-6.67, 6.67, 11.65], [-2.22, 0.0, 13.14], [-6.67, 0.0, 13.14], [-4.44, 4.44, 14.85], [-4.44, 0.0, 14.85], [-4.44, 2.22, 16.55], [-4.44, 6.67, 16.55], [-6.67, 2.22, 18.04], [-6.67, 6.67, 18.04], [-2.22, 0.0, 19.53], [-6.67, 0.0, 19.53], [-4.44, 4.44, 21.23], [-4.44, 0.0, 21.23], [-4.44, 2.22, 22.94], [-4.44, 6.67, 22.94], [-6.67, 2.22, 24.43], [-6.67, 6.67, 24.43], [-2.23, 0.01, 25.93], [-6.71, 8.88, 25.92], [-4.42, 4.77, 27.66], [-4.48, 0.31, 27.58], [-4.79, 2.5, 29.37], [-4.26, 7.03, 29.38], [-6.67, 6.67, 30.44], [-8.45, 1.34, 44.52], [-7.56, 4.01, 43.43], [-8.45, 1.34, 42.23], [-6.67, 2.23, 41.0], [-0.45, 3.12, 39.81], [-6.67, 2.23, 38.69], [-7.57, 4.0, 37.46], [-8.46, 1.33, 36.29], [-7.65, 3.96, 35.12], [-0.46, 3.07, 33.79], [-6.67, 2.23, 32.76], [-3.92, 0.94, 31.51], [-4.9, 3.11, 44.52], [-4.0, 5.78, 43.43], [-4.9, 3.12, 42.23], [-3.12, 4.01, 41.0], [-5.78, 4.9, 39.81], [-3.12, 4.01, 38.69], [-4.01, 5.78, 37.46], [-4.89, 3.12, 36.3], [-3.98, 5.83, 35.15], [-5.83, 4.9, 34.04], [-3.14, 4.06, 32.86], [-0.58, 3.56, 31.48], [-6.67, 6.67, 44.52], [-5.78, 0.45, 43.43], [-6.67, 6.68, 42.23], [-4.89, 7.56, 41.0], [-7.56, 8.45, 39.81], [-4.89, 7.56, 38.69], [-5.79, 0.45, 37.46], [-6.68, 6.67, 36.37], [-5.71, 0.49, 35.13], [-7.53, 8.44, 34.04], [-4.91, 7.53, 32.85], [-2.23, 6.67, 31.47], [-3.12, 8.45, 44.52], [-2.23, 2.23, 43.43], [-3.12, 8.46, 42.23], [-1.34, 0.45, 41.0], [-4.01, 1.34, 39.81], [-1.34, 0.45, 38.69], [-2.24, 2.23, 37.46], [-3.1, 8.46, 36.31], [-2.23, 2.23, 35.07], [-4.0, 1.38, 33.82], [-1.34, 0.39, 32.85], [-7.59, 8.57, 31.74], [-1.34, 4.89, 44.52], [-0.45, 7.56, 43.43], [-1.34, 4.9, 42.23], [-8.45, 5.78, 41.0], [-2.23, 6.67, 39.81], [-8.45, 5.79, 38.69], [-0.46, 7.56, 37.46], [-1.36, 4.88, 36.31], [-0.49, 7.51, 35.15], [-2.23, 6.67, 33.85], [-8.44, 5.82, 32.85], [-5.77, 4.77, 31.74]], "largest_force_eV_per_A": 0.043}, "notes_on_the_results": {"known_limit": "Against measurements of liquid metals on crystals with a gap, this method's works of separation did worse than predicting no change. They are those of ideal, clean faces, and can be many times the measured ones, above all on diamond, SiC and nitrides. ", "warnings": ["InGaSb₂'s bare levels, and so the dipole, are those of its partly filled plane, and may be far from a real surface's. So may the line-up, where the crystals hardly bond.", "r²SCAN inverts InGaSb₂'s bands, at least with spin–orbit coupling, so its shifts are those of its p and s levels at Γ, which were told apart once beforehand. Its edges are less sure for that.", "The Fermi level has reached r²SCAN's own conduction band, whose carriers hold it back, so the barriers are less sure. The edges are read just behind the relaxed atoms.", "Alone, the slab of InGaSb₂ has rearranged, moving an atom of Ga by 1.4 Å. Its bare levels are that slab's, and the work is measured against it."]}, "run_times": ["structure search with the learned potential PET-MAD and D3 (124 atoms): 333 s on 16 vCPUs (AMD EPYC).", "r²SCAN+rVV10 potentials and edges of a bulk crystal in our DFT code (4 atoms): 4 s on 16 vCPUs (AMD EPYC).", "HSE06 band edges of a bulk crystal in our DFT code (4 atoms): 6 s on 16 vCPUs (AMD EPYC).", "r²SCAN+rVV10 relaxation of a slab in our DFT code, 5 runs (60 to 124 atoms): 81 to 350 s each on 16 vCPUs (Intel Xeon).", "r²SCAN+rVV10 single point of a slab in our DFT code, 5 runs (60 to 124 atoms): 90 to 334 s each on 16 vCPUs (Intel Xeon)."]}